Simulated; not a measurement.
{"formula": "TaTe3", "space_group": "P2_1/m", "property": "orbital make-up of the electronic states", "method": {"name": "r²SCAN+rVV10, with Löwdin's projections of the states", "program": "our DFT code", "known_error": "In our tests on 61 crystals, our DFT code and VASP agreed within 0.05 eV on a centre and 1 point on a share nine times in ten, but another choice of orbitals often changes a share by 10 to 60% of itself, and typically moves a centre by 0.1 eV, or by 0.3 for an early metal's d and 0.7 for a metal's p."}, "notes": ["Our DFT code projects the states on free atoms' orbitals, made orthogonal by Löwdin's method, and our own script averages over energy, so counts and shares are approximate.", "A shell's centre is the mean energy of the middle 80% of its filled states, over all its element's atoms, and its marks are the means around their 10% and 90% points. Its count includes its share of the bonds, so a formally empty shell has one too.", "Energies are from the Fermi level, and states are counted down to −17 eV. A shell may have gaps between its marks, so its centre is a mean and needn't be a level. Weight in a distant band can pull a mark far out, and the centre too.", "Densities of states are of both spins, and are converged to about 5%, except beside narrow peaks and in dips. Those at the Fermi level are averaged over about 0.1 eV, so beside a steep edge they take in its tail.", "The rest of the states lies in shells that aren't named, such as most elements' outer s, or in no orbital, as between the atoms. Most metals' empty p shells aren't projected on, so their neighbours' counts and shares take in part of that weight.", "These states are calculated without spin–orbit coupling, which would split Ta 5d and Te 5p."], "structure": {"cell": {"a": 10.896, "b": 3.74, "c": 17.134, "beta": 108.58}, "sites": [["Ta", "2e", 0.1515, 0.25, 0.1172], ["Ta", "2e", 0.1848, 0.25, 0.7911], ["Ta", "2e", 0.793, 0.25, 0.4647], ["Te", "2e", 0.0198, 0.25, 0.2442], ["Te", "2e", 0.0579, 0.25, 0.5911], ["Te", "2e", 0.0563, 0.25, 0.9335], ["Te", "2e", 0.2429, 0.25, 0.4176], ["Te", "2e", 0.4171, 0.25, 0.5765], ["Te", "2e", 0.6626, 0.25, 0.0935], ["Te", "2e", 0.6712, 0.25, 0.9172], ["Te", "2e", 0.683, 0.25, 0.2816], ["Te", "2e", 0.7067, 0.25, 0.7606]], "relaxed_in": "r²SCAN+rVV10", "starting_structure": "a guess, made by putting other elements into another crystal's structure, and relaxing or resizing it with learned potentials"}, "values": {"filled_shells": {"Ta 5d": {"electrons_per_atom": 4.0, "centre_eV": -3.25, "lower_mark_eV": null, "upper_mark_eV": -1.1}, "Te 5s": {"electrons_per_atom": 1.8, "centre_eV": -11.98, "lower_mark_eV": -13.7, "upper_mark_eV": -7.4}, "Te 5p": {"electrons_per_atom": 4.2, "centre_eV": -3.76, "lower_mark_eV": -6.6, "upper_mark_eV": -1.5}}, "states_at_the_fermi_level_per_eV_per_atom": 0.19, "mean_states_per_eV_per_atom_in_ranges_from_the_fermi_level": {"−1.5 to 0 eV": 0.32, "−0.3 to 0 eV": 0.17, "0 to 0.3 eV": 0.27, "0 to 1.5 eV": 0.7}, "shares_at_the_fermi_level_percent": {"Ta 5d": 54, "Te 5p": 39, "Te 5s": 2, "the rest": 5}, "states_at_the_fermi_level_per_eV_per_atom_of_its_element": {"Ta 5d": 0.4, "Te 5s": 0.005, "Te 5p": 0.096}}, "ground_state": {"method": "r²SCAN+rVV10", "program": "our DFT code", "energy_above_hull_meV_per_atom": 20, "magnetic_order": "none"}, "notes_on_the_results": {"notes": ["Part of Ta 5d lies far down, among the s bands, which pull its lower mark down to −8.2 eV, so that isn't given as a value.", "Within 1.5 eV of the Fermi level the density of states, per eV and atom and averaged over about 0.1 eV, is highest (0.95) at +1.45 eV. Within 1.5 eV of the Fermi level it is lowest (0.17) at −0.30 eV.", "The remaining notes are on the crystal's structure and ground state.", "Another structure of this formula, one built by analogy with a form of TaSe₃, in space group P2_1/m too but with its atoms arranged differently, lies 18 meV per atom below the crystal."]}, "run_times": {"this_property": ["Our DFT code, r²SCAN+rVV10 single point with density of states (24 atoms, 120 k-points, 504-point k-mesh for the density of states): 7.0 min on 16 vCPUs (Intel Xeon)."]}}